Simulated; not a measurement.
{"formula": "Ba6Ag3Ge5", "space_group": "Cm", "property": "plasma frequency and Fermi velocity", "method": {"name": "r²SCAN", "program": "The DFT code and BoltzTraP2 26.3.1", "known_error": "In our tests on 28 metals, its plasma frequencies missed the measured ones by 13% in the median and were mostly too high, most of all in the magnets Fe and FeSn, at 1.7 and 2.6 times the measured."}, "notes": ["BoltzTraP2 interpolated the bands from 148 irreducible k-points. The sums over the Fermi surface are at 300 K, without spin–orbit coupling. The plasma frequency is Drude's, unscreened. All electrons are taken to have one mean free path λ, which isn't calculated. Correlations that make electrons heavier are left out."], "structure": {"cell": {"a": 11.871, "b": 4.97, "c": 15.715, "beta": 111.6}, "sites": [["Ba", "2a", 0, 0, 0], ["Ba", "2a", 0.0625, 0, 0.539], ["Ba", "2a", 0.1524, 0, 0.3055], ["Ba", "2a", 0.2069, 0, 0.8478], ["Ba", "2a", 0.3529, 0, 0.1534], ["Ba", "2a", 0.8554, 0, 0.6957], ["Ag", "2a", 0.3725, 0, 0.5277], ["Ag", "2a", 0.7258, 0, 0.4646], ["Ag", "2a", 0.8643, 0, 0.3126], ["Ge", "2a", 0.4658, 0, 0.3858], ["Ge", "2a", 0.5054, 0, 0.8489], ["Ge", "2a", 0.5582, 0, 0.7027], ["Ge", "2a", 0.6497, 0, 0.1463], ["Ge", "2a", 0.7012, 0, 0.9983]], "relaxed_in": "r²SCAN", "starting_structure": "a guess, made by putting other elements into another crystal's structure, and relaxing or resizing it with learned potentials"}, "values": {"plasma_frequency_eV": 1.5, "rms_fermi_velocity_1e5_m_per_s": 3.15, "resistivity_times_mean_free_path_1e-16_ohm_m2": 75.1, "lowest_plasma_frequency_eV": 1.18, "highest_plasma_frequency_eV": 1.88, "resistivity_times_mean_free_path_along_best_axis_1e-16_ohm_m2": 48.5, "resistivity_times_mean_free_path_along_worst_axis_1e-16_ohm_m2": 135}, "ground_state": {"method": "r²SCAN", "program": "dft", "energy_above_hull_meV_per_atom": 27, "magnetic_order": "none"}, "notes_on_the_results": {"notes": ["The plasma frequency is 1.88 eV along b, 1.35 at 3° from a and 1.18 at 3° from the normal to the ab plane, with a root mean square of 1.50. On their own k-mesh, these sums have 0.27 states per eV and atom at the Fermi level.", "The resistivity times λ is 48.5 × 10⁻¹⁶ Ω m² along b, 84.0 at 2° from a and 135 at 2° from the normal to the ab plane, with a harmonic mean of 75.1."]}, "run_times": {"this_property": ["r²SCAN single point with band energies, 3 runs (14 atoms, 120 k-points): from 23 s (bands at 61 k-points) to 72 s (bands at 320 k-points) on 16 vCPUs (AMD EPYC), summing to 2.2 min.", "BoltzTraP2, band interpolation and Boltzmann transport, 2 runs (14 atoms, 4 bands): 3 s (61 irreducible k-points) and 3 s (148 irreducible k-points) on 4 vCPUs (AMD EPYC).", "Together these used 36 vCPU-minutes."]}}